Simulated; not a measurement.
{"formula": "Fr3Lu(PO4)2", "space_group": "P-3m1", "property": "Bader charges", "method": {"name": "r²SCAN, with Bader's analysis of the density", "program": "our DFT code", "known_error": "In our tests on over 100 crystals, our DFT code's and VASP's mean charges of an element differed by 0.01 e in the median, and by about 0.3 e at most, in perchlorates, where our DFT code's match a calculation with all the electrons."}, "notes": ["A Bader charge is not an oxidation state: in a salt it's usually smaller, and in an alloy it also counts how the atoms share the space.", "Our own script averages the atoms' charges, and gives any maximum of the density on a bond between two like atoms of a non-metal or metalloid to those atoms.", "The values leave out spin–orbit coupling.", "The remaining notes are on the crystal's structure and ground state.", "Nearly all the compounds of Fr from which the hull is built are copies of like elements' compounds, so a missing competing phase is likelier than usual.", "The gap in r²SCAN is typically 20 to 30% too narrow, by our tests."], "values": {"mean_charges_e": {"Fr": 0.88, "Lu": 2.33, "P": 3.85, "O": -1.59}, "mean_basin_volumes_Å3": {"Fr": 35.0, "Lu": 12.1, "P": 2.8, "O": 16.2}}, "structure": {"cell": {"a": 5.768, "c": 8.76}, "sites": [["Fr", "1a", 0, 0, 0], ["Fr", "2d", "1/3", "2/3", 0.2264], ["Lu", "1b", 0, 0, 0.5], ["P", "2d", "1/3", "2/3", 0.6967], ["O", "2d", "1/3", "2/3", 0.8714], ["O", "6i", 0.1865, 0.8135, 0.6382]], "relaxed_in": "r²SCAN", "starting_structure": "a guess, made by putting other elements into a known structure and scaling its cell"}, "ground_state": {"method": "r²SCAN", "program": "our DFT code", "energy_above_hull_meV_per_atom": 0, "magnetic_order": "none"}, "run_times": {"this_property": ["Our DFT code, r²SCAN single point with Bader charges (14 atoms, 240 k-points): 49 s on 4 vCPUs (Intel Xeon)."]}}